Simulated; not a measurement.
{"material": "Cm ScAl₃N₄(010) [wurtzite (11-20)] on I4₁/amd ZrSiO₄(110)", "family": "junctions of semiconductors and insulators", "design": {"substrate": "ZrSiO4", "film": "ScAl3N4", "fit": 1}, "method": "One abrupt interface between two stoichiometric slabs in vacuum, at 0 K, with the film strained to the substrate. Indices are on the axes of each space group's standard setting. Each crystal was relaxed beforehand in r²SCAN+rVV10 in VASP. The learned potential PET-MAD ranked its faces and endings, and with D3 chose the arrangement, and but for magnetic metals and some other magnets set the film's thinning and inner displacements and each slab's far face, which DFT holds as they are. r²SCAN+rVV10 in our DFT code (PAW, 480 eV, dipole correction) relaxed up to 6 Å on each side of the interface, and the same atoms of each slab alone, for up to three pairs of endings. The values are those of the pair with the highest work of separation less the cost of its two cuts, which is the potential's less what the bare slabs gain in DFT. Band edges are those of the unstrained bulk crystals in HSE06, plus any spin–orbit shift from r²SCAN in VASP, lined up by the atoms' potentials in each slab's middle, and followed to the interface along any field there.", "check_against_measurements": {"summary": "The valence offsets were compared with published measurements on 103 pairs, whatever face was measured, and the conduction offsets on 40, many of them derived from measured gaps. They were 0.91 and 0.93 eV off (root mean square). Half of the valence offsets were within 0.38 eV, but 19 missed by over 1 eV, and the worst by 3.9 eV. Sorted afterwards, those with a face that is said to be made neutral by a partly filled plane, or with a warning of a field, did no better than predicting no change, and those with a gap of over 6 eV were about 1.2 eV off. The work and the dipole are unchecked. About a fifth of the library was added after this comparison: most of its magnets, ordered alloys and semimetals, every crystal of over 24 atoms, and those with Pr, Nd or a noble gas.", "properties": {"valence offset": {"bar": "missed, with a mean error in a change of 0.92 eV, against a bar of 0.35 and 1.76 for predicting no change", "least_change_taken_as_resolved": "0.95 eV"}, "conduction offset": {"bar": "missed, with a mean error in a change of 0.70 eV, against a bar of 0.35 and 1.42 for predicting no change", "least_change_taken_as_resolved": "0.95 eV"}}}, "known_limit": "Our DFT code often warns that a k-mesh, which is shifted off Γ, lacks the crystal's symmetry. For 107 bulk crystals with that warning, the HSE06 gaps were within 0.1 eV of VASP's. Its effect on the slabs is untested.", "warnings": ["ScAl₃N₄ is a small ordered cell, which stands for a crystal whose mixed atoms are usually disordered. Its gap and band edges may differ from a random one's by a few tenths of an eV.", "Nothing tests how far the two crystals would react in time, or whether this interface could be grown. Other faces, endings or oxygen contents can give very different values."], "substrate": {"formula": "ZrSiO4", "space_group": "I4_1/amd", "lattice_lengths_A": [6.605, 6.605, 5.99], "face": "(110)", "cells_in_the_ending": 1, "outer_planes_before_relaxing": "O₂, ZrSi at 0.9 Å, O₂ at 1.7 Å, O₂ at 2.3 Å", "on_the_relaxed_bare_face": "each element's outermost atom lies at a depth of 0.0 Å for O, 0.8 Å for Si and 1.0 Å for Zr", "hse06_gap_eV": 6.49, "r2scan_rvv10_gap_without_spin_orbit_coupling_eV": 5.27, "spin_orbit_coupling_included": true, "bare_ionisation_energy_eV": 9.27, "bare_electron_affinity_eV": 2.78}, "film": {"formula": "ScAl3N4", "space_group": "Cm", "lattice_lengths_A": [11.554, 3.202, 5.592], "face": "(010)", "cells_in_the_ending": 1, "outer_planes_before_relaxing": "ScAl₃N₄, ScAl₃N₄ at 1.6 Å", "on_the_relaxed_bare_face": "each element's outermost atom lies at a depth of 0.0 Å for Sc, 0.0 Å for N and 0.4 Å for Al", "note": "The lattice lengths are the unstrained crystal's, and the bare levels the strained film's.", "hse06_gap_eV": 5.04, "r2scan_rvv10_gap_without_spin_orbit_coupling_eV": 4.23, "spin_orbit_coupling_included": false, "bare_ionisation_energy_eV": 6.01, "bare_electron_affinity_eV": 0.97}, "fit": "1 cell of ScAl₃N₄(010) on 2 of ZrSiO₄(110), with [001] along [1-1-1], in 56.0 Å² and 192 atoms; the film is strained by +4.1% and −5.0% in the plane and +0.5% along its normal", "values": {"valence_offset_eV": 2.18, "conduction_offset_eV": 0.73, "work_of_separation_J_per_m2": 1.37, "shortest_distance_across_A": 1.79, "interface_dipole_eV": -1.08, "alignment": "staggered (type II), with the lower conduction edge in ZrSiO₄ and the higher valence edge in ScAl₃N₄"}, "standard_errors": {}, "definitions": {"valence_offset_eV": "The film's valence edge less the substrate's.", "conduction_offset_eV": "The film's conduction edge less the substrate's.", "work_of_separation_J_per_m2": "The energy to part the interface into two relaxed slabs, with the film still strained.", "shortest_distance_across_A": "The shortest distance between an atom of the substrate and one of the film.", "interface_dipole_eV": "How far joining raises the film's levels against the substrate's, from where a common vacuum level puts them."}, "search": ["the learned potential PET-MAD, with D3's dispersion, relaxed 32 placings, and has a work of separation of 1.48 J/m² for this one", "ZrSiO₄ ends, before relaxing and in one cell of its face, in O₂, ZrSi at 0.9 Å, O₂ at 1.7 Å, O₂ at 2.3 Å", "ScAl₃N₄ ends, before relaxing and in one cell of its face, in ScAl₃N₄, ScAl₃N₄ at 1.6 Å", "ScAl₃N₄'s indices are on its ordered cell's axes, and its (010) is the (11-20) face of its parent wurtzite"], "other_endings": [], "bonding": "shortest distance across 1.79 Å (Al–O, the film's atom first); contacts within 1.17 times their covalent radii and 0.7 Å of both atoms' shortest: Al–O 5.4 per nm² at 1.79–1.86 Å, N–Zr 3.6 per nm² at 2.05–2.46 Å, Sc–O 1.8 per nm² at 2.37 Å, Sc–Si 1.8 per nm² at 3.05 Å", "structure": {"cell_A": [[5.548, 0.0, 0.0], [0.918, 10.084, 0.0], [0.0, 0.0, 50.4]], "symbols": "O O Zr Si O O O O Zr Si O O O O Zr Si O O O O Zr Si O O O O Zr Si O O O O Zr Si O O O O Zr Si O O O O Zr Si O O O O Zr Si O O O O Zr Si O O O O Zr Si O O O O Zr Si O O O O Zr Si O O O O Zr Si O O O O Zr Si O O O O Zr Si O O Sc Al Al Al N N N N Sc Al Al Al N N N N Sc Al Al Al N N N N Sc Al Al Al N N N N Sc Al Al Al N N N N Sc Al Al Al N N N N Sc Al Al Al N N N N Sc Al Al Al N N N N Sc Al Al Al N N N N Sc Al Al Al N N N N Sc Al Al Al N N N N Sc Al Al Al N N N N", "substrate_atoms": 96, "positions_from_the_learned_potential_A": [[4.2, 1.09, 6.54], [4.6, 3.94, 6.52], [6.0, 5.04, 7.57], [4.39, 2.52, 7.33], [3.04, 2.24, 8.27], [5.73, 2.82, 8.28], [1.32, 0.42, 8.97], [1.9, 4.63, 8.98], [1.62, 2.52, 9.8], [3.23, 5.04, 9.83], [5.41, 1.36, 10.69], [3.37, 3.68, 10.68], [0.6, 3.68, 11.28], [2.64, 1.36, 11.28], [4.39, 2.52, 12.15], [0.46, 5.04, 12.15], [4.7, 4.6, 13.01], [4.08, 0.44, 13.01], [2.92, 2.96, 13.62], [0.31, 2.08, 13.62], [3.23, 5.04, 14.48], [1.62, 2.52, 14.48], [1.47, 3.89, 15.34], [1.76, 1.15, 15.34], [4.54, 1.15, 15.96], [4.24, 3.89, 15.96], [2.77, 0.0, 16.82], [4.39, 2.52, 16.82], [3.09, 2.08, 17.68], [5.7, 2.96, 17.68], [1.3, 0.44, 18.29], [1.93, 4.6, 18.29], [1.62, 2.52, 19.15], [3.23, 5.04, 19.15], [5.45, 1.39, 20.01], [3.38, 3.7, 20.05], [0.61, 3.65, 20.82], [2.72, 1.31, 20.45], [4.36, 2.55, 21.49], [5.99, 5.02, 21.7], [4.66, 4.6, 22.56], [4.26, 0.46, 22.14], [2.74, 2.5, 22.73], [5.69, 2.17, 23.63], [0.94, 9.98, 23.74], [1.79, 2.28, 23.98], [2.36, 3.57, 24.88], [1.82, 0.78, 24.67], [1.88, 6.14, 6.54], [2.28, 8.98, 6.52], [3.69, 10.08, 7.57], [2.08, 7.56, 7.33], [0.72, 7.28, 8.27], [3.42, 7.86, 8.28], [4.55, 5.46, 8.97], [5.14, 9.67, 8.98], [4.85, 7.56, 9.8], [5.55, 0.0, 9.83], [3.1, 6.4, 10.69], [1.06, 8.72, 10.68], [3.83, 8.72, 11.28], [5.87, 6.41, 11.28], [2.08, 7.56, 12.15], [3.69, 10.08, 12.15], [2.39, 9.65, 13.01], [1.76, 5.48, 13.01], [6.15, 8.0, 13.62], [3.55, 7.12, 13.62], [0.92, 10.08, 14.48], [4.85, 7.56, 14.48], [4.7, 8.93, 15.34], [5.0, 6.2, 15.34], [2.22, 6.2, 15.96], [1.93, 8.93, 15.96], [6.01, 5.04, 16.82], [2.08, 7.56, 16.82], [0.77, 7.12, 17.68], [3.38, 8.0, 17.68], [4.54, 5.48, 18.29], [5.16, 9.65, 18.29], [4.85, 7.56, 19.15], [0.92, 10.08, 19.15], [3.08, 6.4, 20.02], [1.06, 8.7, 20.0], [3.87, 8.69, 20.62], [5.86, 6.36, 20.74], [2.05, 7.55, 21.41], [2.84, 0.03, 21.42], [2.41, 9.72, 22.26], [1.74, 5.46, 22.58], [6.18, 8.02, 22.92], [3.5, 7.22, 22.87], [3.23, 5.45, 24.12], [4.73, 7.89, 23.65], [4.58, 9.34, 24.26], [4.85, 6.77, 24.8], [3.07, 7.39, 43.88], [4.65, 5.04, 43.3], [2.91, 2.47, 43.45], [5.01, 9.97, 43.39], [4.95, 6.78, 43.61], [3.01, 4.28, 43.49], [4.41, 1.59, 43.82], [3.36, 9.3, 43.52], [5.44, 2.31, 42.21], [2.48, 9.95, 42.05], [5.89, 7.4, 42.11], [2.01, 4.9, 42.04], [1.86, 1.78, 42.08], [6.15, 9.35, 42.04], [2.08, 6.76, 42.18], [5.73, 4.38, 41.98], [3.09, 7.41, 40.5], [4.83, 4.97, 40.41], [2.72, 2.38, 40.45], [5.23, 9.92, 40.42], [5.07, 6.87, 40.45], [2.95, 4.33, 40.43], [4.43, 1.7, 40.52], [3.36, 9.47, 40.43], [5.42, 2.37, 38.85], [2.52, 10.03, 38.85], [5.95, 7.43, 38.85], [2.02, 4.88, 38.85], [1.85, 1.83, 38.85], [6.18, 9.37, 38.85], [2.09, 6.73, 38.85], [5.69, 4.44, 38.85], [3.11, 7.42, 37.24], [4.84, 4.98, 37.24], [2.71, 2.39, 37.24], [5.26, 9.92, 37.24], [5.08, 6.88, 37.24], [2.95, 4.33, 37.24], [4.41, 1.69, 37.24], [3.38, 9.48, 37.24], [5.42, 2.37, 35.63], [2.52, 10.03, 35.63], [5.95, 7.43, 35.63], [2.02, 4.88, 35.63], [1.85, 1.83, 35.63], [6.18, 9.37, 35.63], [2.09, 6.73, 35.63], [5.69, 4.44, 35.63], [3.11, 7.42, 34.02], [4.84, 4.98, 34.02], [2.71, 2.39, 34.03], [5.26, 9.92, 34.02], [5.08, 6.88, 34.02], [2.95, 4.33, 34.02], [4.41, 1.69, 34.02], [3.38, 9.48, 34.02], [5.42, 2.37, 32.42], [2.52, 10.03, 32.42], [5.95, 7.43, 32.42], [2.02, 4.88, 32.42], [1.85, 1.83, 32.42], [6.18, 9.37, 32.42], [2.09, 6.73, 32.42], [5.69, 4.44, 32.42], [3.11, 7.37, 30.76], [4.81, 4.94, 30.82], [2.73, 2.4, 30.86], [5.25, 9.95, 30.81], [5.09, 6.85, 30.81], [2.91, 4.36, 30.83], [4.44, 1.73, 30.74], [3.4, 9.42, 30.86], [5.4, 2.26, 28.95], [2.53, 9.97, 29.29], [5.92, 7.46, 29.2], [1.91, 4.92, 29.28], [1.77, 1.75, 29.44], [6.17, 9.4, 29.19], [2.09, 6.78, 29.06], [5.61, 4.38, 29.22], [3.04, 7.41, 27.33], [4.61, 4.97, 27.72], [2.52, 2.38, 27.87], [5.24, 9.83, 27.52], [5.01, 6.87, 27.64], [2.78, 4.26, 27.77], [4.07, 1.58, 27.4], [3.39, 9.43, 27.65], [4.92, 2.53, 25.83], [1.47, 0.25, 26.38], [6.03, 7.21, 26.08], [1.57, 4.46, 26.3], [1.07, 2.03, 26.8], [0.94, 9.14, 26.06], [2.08, 6.24, 25.68], [5.27, 4.44, 26.1]], "relaxed_positions_A": [[4.2, 1.09, 6.54], [4.6, 3.94, 6.52], [6.0, 5.04, 7.57], [4.39, 2.52, 7.33], [3.04, 2.24, 8.27], [5.73, 2.82, 8.28], [1.32, 0.42, 8.97], [1.9, 4.63, 8.98], [1.62, 2.52, 9.8], [3.23, 5.04, 9.83], [5.41, 1.36, 10.69], [3.37, 3.68, 10.68], [0.6, 3.68, 11.28], [2.64, 1.36, 11.28], [4.39, 2.52, 12.15], [0.46, 5.04, 12.15], [4.7, 4.6, 13.01], [4.08, 0.44, 13.01], [2.92, 2.96, 13.62], [0.31, 2.08, 13.62], [3.23, 5.04, 14.48], [1.62, 2.52, 14.48], [1.47, 3.89, 15.34], [1.76, 1.15, 15.34], [4.54, 1.15, 15.96], [4.24, 3.89, 15.96], [2.77, 0.0, 16.82], [4.39, 2.52, 16.82], [3.09, 2.08, 17.68], [5.7, 2.96, 17.68], [1.3, 0.44, 18.29], [1.93, 4.6, 18.29], [1.62, 2.52, 19.15], [3.23, 5.04, 19.15], [5.44, 1.4, 19.99], [3.38, 3.69, 20.03], [0.63, 3.65, 20.79], [2.71, 1.31, 20.44], [4.37, 2.56, 21.49], [6.0, 5.02, 21.68], [4.67, 4.59, 22.54], [4.27, 0.45, 22.11], [2.75, 2.47, 22.73], [5.69, 2.17, 23.59], [0.94, 9.99, 23.73], [1.78, 2.3, 23.97], [2.32, 3.6, 24.85], [1.8, 0.8, 24.66], [1.88, 6.14, 6.54], [2.28, 8.98, 6.52], [3.69, 10.08, 7.57], [2.08, 7.56, 7.33], [0.72, 7.28, 8.27], [3.42, 7.86, 8.28], [4.55, 5.46, 8.97], [5.14, 9.67, 8.98], [4.85, 7.56, 9.8], [5.55, 0.0, 9.83], [3.1, 6.4, 10.69], [1.06, 8.72, 10.68], [3.83, 8.72, 11.28], [5.87, 6.41, 11.28], [2.08, 7.56, 12.15], [3.69, 10.08, 12.15], [2.39, 9.65, 13.01], [1.76, 5.48, 13.01], [6.15, 8.0, 13.62], [3.55, 7.12, 13.62], [0.92, 10.08, 14.48], [4.85, 7.56, 14.48], [4.7, 8.93, 15.34], [5.0, 6.2, 15.34], [2.22, 6.2, 15.96], [1.93, 8.93, 15.96], [6.01, 5.04, 16.82], [2.08, 7.56, 16.82], [0.77, 7.12, 17.68], [3.38, 8.0, 17.68], [4.54, 5.48, 18.29], [5.16, 9.65, 18.29], [4.85, 7.56, 19.15], [0.92, 10.08, 19.15], [3.08, 6.4, 20.01], [1.06, 8.7, 19.99], [3.87, 8.69, 20.62], [5.86, 6.36, 20.72], [2.05, 7.54, 21.42], [2.85, 0.03, 21.41], [2.42, 9.71, 22.25], [1.75, 5.48, 22.55], [6.19, 8.02, 22.92], [3.5, 7.21, 22.87], [3.24, 5.47, 24.18], [4.73, 7.9, 23.64], [4.58, 9.36, 24.22], [4.84, 6.81, 24.82], [3.05, 7.42, 43.87], [4.63, 5.08, 43.29], [2.89, 2.5, 43.44], [5.0, 10.0, 43.39], [4.94, 6.81, 43.61], [2.99, 4.31, 43.48], [4.39, 1.62, 43.82], [3.34, 9.33, 43.52], [5.42, 2.35, 42.2], [2.46, 9.98, 42.05], [5.88, 7.44, 42.1], [1.99, 4.93, 42.03], [1.84, 1.81, 42.07], [6.13, 9.38, 42.03], [2.06, 6.79, 42.18], [5.71, 4.41, 41.98], [3.07, 7.44, 40.5], [4.81, 5.0, 40.4], [2.7, 2.41, 40.44], [5.22, 9.95, 40.41], [5.05, 6.9, 40.45], [2.93, 4.36, 40.43], [4.42, 1.73, 40.51], [3.34, 9.5, 40.42], [5.4, 2.41, 38.85], [2.5, 10.06, 38.84], [5.93, 7.46, 38.85], [2.0, 4.91, 38.84], [1.83, 1.87, 38.85], [6.17, 9.4, 38.84], [2.07, 6.76, 38.85], [5.67, 4.47, 38.84], [3.09, 7.45, 37.24], [4.82, 5.01, 37.24], [2.69, 2.42, 37.24], [5.24, 9.95, 37.24], [5.06, 6.91, 37.24], [2.93, 4.36, 37.24], [4.39, 1.72, 37.24], [3.36, 9.52, 37.24], [5.4, 2.41, 35.63], [2.5, 10.06, 35.63], [5.93, 7.46, 35.63], [2.0, 4.91, 35.63], [1.83, 1.87, 35.63], [6.17, 9.4, 35.63], [2.07, 6.76, 35.63], [5.67, 4.47, 35.63], [3.09, 7.45, 34.02], [4.82, 5.01, 34.02], [2.69, 2.42, 34.02], [5.24, 9.95, 34.02], [5.06, 6.91, 34.02], [2.93, 4.36, 34.02], [4.39, 1.72, 34.02], [3.36, 9.52, 34.02], [5.4, 2.41, 32.41], [2.5, 10.06, 32.41], [5.93, 7.46, 32.41], [2.0, 4.91, 32.41], [1.83, 1.87, 32.41], [6.17, 9.4, 32.41], [2.07, 6.76, 32.41], [5.67, 4.47, 32.41], [3.09, 7.39, 30.75], [4.79, 4.97, 30.81], [2.7, 2.44, 30.86], [5.23, 9.99, 30.81], [5.07, 6.88, 30.79], [2.89, 4.4, 30.81], [4.42, 1.77, 30.73], [3.39, 9.44, 30.85], [5.38, 2.3, 28.94], [2.51, 10.0, 29.29], [5.9, 7.5, 29.2], [1.88, 4.95, 29.26], [1.76, 1.78, 29.43], [6.15, 9.44, 29.18], [2.07, 6.82, 29.04], [5.58, 4.41, 29.2], [3.02, 7.45, 27.32], [4.57, 5.0, 27.7], [2.5, 2.41, 27.86], [5.21, 9.87, 27.53], [4.98, 6.9, 27.63], [2.74, 4.29, 27.75], [4.04, 1.62, 27.38], [3.37, 9.47, 27.65], [4.89, 2.54, 25.79], [1.44, 0.3, 26.39], [6.02, 7.25, 26.09], [1.51, 4.43, 26.3], [1.06, 2.1, 26.77], [0.93, 9.17, 26.05], [2.05, 6.24, 25.66], [5.2, 4.46, 26.06]], "largest_force_eV_per_A": 0.039}, "run_times": ["structure search with the learned potential PET-MAD and D3 (192 atoms): 775 s on 16 vCPUs (AMD EPYC).", "r²SCAN+rVV10 potentials and edges of a bulk crystal in our DFT code, 2 runs (8 to 12 atoms): 4 to 5 s each on 16 vCPUs (AMD EPYC).", "HSE06 band edges of a bulk crystal in our DFT code, 2 runs (8 to 12 atoms): 8 to 9 s each on 16 vCPUs (AMD EPYC).", "r²SCAN+rVV10 relaxation of a slab in our DFT code, 3 runs (96 to 192 atoms): 49 to 361 s each on 16 vCPUs (AMD EPYC, Intel Xeon).", "r²SCAN+rVV10 single point of a slab in our DFT code, 3 runs (96 to 192 atoms): 23 to 171 s each on 16 vCPUs (AMD EPYC, Intel Xeon)."]}